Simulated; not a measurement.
{"reaction": "HCl + Si(OCH3)(OSiH3)3 → Si(OH)(OSiH3)3 + CH3Cl", "site": "Si(OCH3)(OSiH3)3 stands for a methoxy group. The surface is silica.", "what": "Exchange. It breaks H–Cl and C–O, and makes H–O and C–Cl.", "about": "In area-selective deposition, unwanted growth often starts at a few sites or flaws of the surface that should stay bare. This is one first reaction at such a site, of a precursor, a fragment of one, an inhibitor, a co-reactant or a by-product. The second reactant is a small molecule that stands for one site of a surface, and its other groups only cap the bonds that would go on into the solid. It's free in the gas, so it lacks the solid's stiffness, crowding and neighbouring sites, and a cap that bends round and binds can set a value or a trend. Each molecule is taken as a monomer, though some dimerise, as many of Al's do. The entropies and rates are those of two free molecules, so they don't give a chance of sticking to a surface. The reaction was listed by rule, so the same pair may react faster in another way, and its molecules may never have been made. A complex may be held by a cap, and needn't be the lowest. Formulas show which atoms were joined at the start, and no multiple bonds.", "method": {"program": "PySCF 2.15.1, in Gaussian basis sets with density fitting. Elements beyond Kr have scalar-relativistic core potentials, and lighter ones no relativity.", "search": "The learned potential OrbMol-v2 searched each molecule's shapes, conformers and spins. It sought the path from random guesses with the bonds half made, and by drawing the free molecules together, and followed each saddle down on both sides. Isomers of one complex are taken to interconvert freely.", "structures": "The lowest few forms of each molecule and the lowest path's saddles were relaxed in ωB97X-D3(BJ), in def2-TZVP with def2-SVP on C and H. So were that path's intermediates, and the reactants' complex and the deepest one where the potential binds them by over 34 kJ/mol, in one whole spin. That functional also gave the harmonic vibrations (by finite differences), the dipoles, the Mayer bond orders and the Hirshfeld charges, whose free atoms are spherical, spin-restricted Hartree–Fock ones.", "energies": "Single points on those structures in def2-TZVPD, with no counterpoise correction. ωB97M-V is the main method, and each molecule has the spin that is lowest in it. Open shells are unrestricted, and so is a singlet saddle, pair's complex or molecule with a partly filled d shell, where ωB97X-D3(BJ) finds that lower. Those states were tested for stability only in that functional, from which the others start. The d⁰ molecules of Cr, Ru and Os were tested too, unless a doubt says otherwise, but are taken as open shells only where all four functionals prefer that by 8 kJ/mol or more, since exact exchange favours it. Other singlet molecules are restricted and untested. r²SCAN has no exact exchange, and usually puts barriers too low. Spin–orbit coupling is left out, but for the levels of free O, OH and halogen atoms, which are from separate first-order PBE0 runs in our DFT code.", "CCSD(T)": "On restricted Hartree–Fock orbitals with a frozen core, in def2-TZVPP, plus MP2's change on going to def2-QZVPP. It isn't extrapolated to a complete basis. Transition metals' outer s and p shells, and the d shells of Ga to Br and In to I, are correlated in these valence bases with no counterpoise correction, which overbinds their saddles and complexes (by up to 26 kJ/mol, or 39%, in a few tests in MP2).", "thermal_terms": "Ideal gases at 1 bar, of rigid rotors with unscaled harmonic vibrations, each in one conformer. The entropy of modes under about 100 cm⁻¹ is damped by Grimme's formula. All the methods share these terms.", "rates": "Transition-state theory from the free reactants over each saddle, with Eckart's tunnelling. That is in series with their meeting, as hard spheres 5 Å across, and with the products' parting, by detailed balance with such a meeting (or for a single product, with its falling apart at kT/h). They're forward rates, in the limit of high pressure, with any complex in a steady state. An error of 10 kJ/mol changes one eightfold at 300 °C. The shared entropies' error can be tenfold too, and isn't in the spread."}, "known_errors": ["Against measurements on small molecules, ωB97M-V missed three of our five marks. Its reaction enthalpies are off by 7 kJ/mol on average (8%) in 27 cases with no transition metal, which passed, and by 20 (24%) in 14 with one, which missed. Its 16 rates of abstraction are off threefold on average, which passed. Its 12 other rates are off twentyfold, and their changes between like cases by 106%, which missed. The worst are its only two of transition metals: Ti(NMe2)4 with NH3 is ten million times too slow, for no known reason, and Fe(CO)4 with H2, which changes spin, 20,000 times too fast. Its 20 activation energies are off by 7 kJ/mol (42%), which missed. In that order CCSD(T), which lacks that Ti case, is off by 6%, 16%, elevenfold, eightfold and 21%. Four more cases have no calculated rate. Nearly all the rates are of silanes and germanes, and none is of Mo, W, Ru, Rh or Ir, nor of an exchange between centres, a silylation, an addition to an oxo or a transfer of O.", "In 47 random cases with a rate, most of them small, a separate search from other random starts gave one over ten times higher in 1 (2%), by 300,000 times, and over ten times lower in 2.", "DFT refines only the potential's lowest saddle for a stage, unless that fails. ", "No site's model was checked against a measurement on a surface. So a small difference between two sites may be chance."], "molecules": {"HCl": {"spin": "singlet", "reacting_bonds": ["H–Cl 1.28 Å, order 0.99"], "dipole_D": 1.26, "symmetry_number": 1}, "Si(OCH3)(OSiH3)3": {"spin": "singlet", "reacting_bonds": ["C–O 1.42 Å, order 0.87"], "charges_e": ["C -0.02"], "dipole_D": 1.13, "symmetry_number": 1}, "Si(OH)(OSiH3)3": {"spin": "singlet", "reacting_bonds": ["H–O 0.96 Å, order 0.93"], "dipole_D": 0.85, "symmetry_number": 1}, "CH3Cl": {"spin": "singlet", "reacting_bonds": ["C–Cl 1.77 Å, order 0.97"], "charges_e": ["C -0.08"], "dipole_D": 1.95, "symmetry_number": 3}}, "reaction_enthalpy_at_298_K_kJ_mol": {"ωB97M-V": -21.9, "PW6B95-D3(BJ)": -22.6, "PBE0-D3(BJ)": -23.9, "r²SCAN-D4": -22.9, "CCSD(T)": -23.4, "range": "2.0 kJ/mol, 9% of their mean size", "signs": "agree"}, "of_which_zero_point_kJ_mol": 6.2, "reaction_entropy_at_298_K_J_mol_K": 13.8, "ωB97M-V_reaction_free_energy_at_1_bar_kJ_mol": {"100 °C": -27.5, "200 °C": -29.6, "300 °C": -31.7, "400 °C": -33.9}, "paths": [{"whole_spin": "singlet", "tries": 248, "path": "The lowest found. A lower one may exist.", "stages": [{"saddle_between": "the reactants' complex and the products' complex, by descents on the potential, whose saddle is like this one", "imaginary_mode_cm-1": "587i", "enthalpy_over_the_free_reactants_at_298_K_kJ_mol": {"ωB97M-V": 226.5, "PW6B95-D3(BJ)": 218.1, "PBE0-D3(BJ)": 219.3, "r²SCAN-D4": 201.1, "range": "25.4 kJ/mol, 12% of their mean size", "signs": "agree"}, "of_which_zero_point_kJ_mol": 5.8, "entropy_at_298_K_J_mol_K": -157.1, "parting": ["H–Cl 1.93 Å, order 0.19", "C–O 2.15 Å, order 0.28"], "forming": ["H–O 1.00 Å, order 0.81", "C–Cl 2.55 Å, order 0.46"], "charge_on_the_first_reactants_atoms_e": -0.21, "structure_Å": "Cl 0.00 0.00 0.00; H -1.90 0.28 0.21; C -0.84 1.79 1.60; H -0.35 2.35 0.81; H -0.21 1.17 2.24; H -1.72 2.23 2.06; O -2.54 0.71 0.84; Si -3.19 -0.32 1.96; O -2.29 -1.65 2.12; Si -0.80 -2.18 2.59; H -1.02 -3.11 3.72; H 0.02 -1.04 3.08; H -0.13 -2.89 1.48; O -3.24 0.55 3.33; Si -4.31 0.60 4.58; H -4.80 -0.77 4.89; H -3.60 1.16 5.76; H -5.46 1.47 4.24; O -4.69 -0.76 1.54; Si -5.42 -2.18 1.13; H -5.38 -3.11 2.28; H -4.72 -2.79 -0.03; H -6.82 -1.87 0.78"}]}], "rates": {"°C": [100, 200, 300, 400], "log10_rate_constant_cm3_per_molecule_and_s": {"ωB97M-V": [-46.2, -39.4, -34.8, -31.6], "PW6B95-D3(BJ)": [-45.0, -38.4, -34.1, -31.0], "PBE0-D3(BJ)": [-45.2, -38.6, -34.2, -31.1], "r²SCAN-D4": [-42.7, -36.6, -32.5, -29.7], "range": [3.5, 2.8, 2.3, 1.9]}, "ωB97M-V_log10_chance_per_collision": [-36.8, -30.0, -25.5, -22.4], "ωB97M-V_limited_at_300_°C_by": "a saddle", "ωB97M-V_tunnelling_factor_at_the_highest_saddle": [1.3, 1.1, 1.1, 1.1]}, "run_times": ["search over shapes, conformers and spins, with the learned potential OrbMol-v2, 4 runs (2 to 21 atoms): 10 to 102 s each on 4 vCPUs (AMD EPYC).", "ωB97X-D3(BJ) relaxations and vibrations, and single points in four functionals, in PySCF, 2 runs (2 to 5 atoms): 8 to 38 s each on 4 vCPUs (AMD EPYC).", "ωB97X-D3(BJ) relaxations and vibrations, and single points in four functionals, in PySCF, 2 runs (18 to 21 atoms): 841 to 1,387 s each on 16 vCPUs (AMD EPYC).", "search for a reaction's path, with the learned potential OrbMol-v2, 2 runs (23 atoms): 874 to 1,484 s each on 16 vCPUs (AMD EPYC, Intel Xeon).", "ωB97X-D3(BJ) saddle search and vibrations, and single points in four functionals, in PySCF (23 atoms): 1,862 s on 16 vCPUs (AMD EPYC).", "CCSD(T) in a triple-zeta basis, and MP2 in that and a quadruple-zeta one, in PySCF, 2 runs (2 to 5 atoms): 4 to 18 s each on 4 vCPUs (AMD EPYC).", "CCSD(T) in a triple-zeta basis, and MP2 in that and a quadruple-zeta one, in PySCF, 2 runs (18 to 21 atoms): 2,773 to 4,379 s each on 32 vCPUs (AMD EPYC, Intel Xeon)."]}